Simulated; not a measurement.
{"formula": "Sc3Ru3Sn2Si", "space_group": "P-62m", "property": "orbital make-up of the electronic states", "method": {"name": "r²SCAN, with Löwdin's projections of the states", "program": "our DFT code", "known_error": "In our tests on 61 crystals, our DFT code and VASP agreed within 0.05 eV on a centre and 1 point on a share nine times in ten, but another choice of orbitals often changes a share by 10 to 60% of itself, and typically moves a centre by 0.1 eV, or by 0.3 for an early metal's d and 0.7 for a metal's p."}, "notes": ["Our DFT code projects the states on free atoms' orbitals, made orthogonal by Löwdin's method, and our own script averages over energy, so counts and shares are approximate.", "A shell's centre is the mean energy of the middle 80% of its filled states, over all its element's atoms, and its marks are the means around their 10% and 90% points. Its count includes its share of the bonds, so a formally empty shell has one too.", "Energies are from the Fermi level, and states are counted down to −12 eV, or −17 for Sc 3d, Sn 5s, Sn 5p and Si 3p. A shell may have gaps between its marks, so its centre is a mean and needn't be a level. Weight in a distant band can pull a mark far out, and the centre too.", "Densities of states are of both spins, and are converged to about 5%, except beside narrow peaks and in dips. Those at the Fermi level are averaged over about 0.1 eV, so beside a steep edge they take in its tail.", "The rest of the states lies in shells that aren't named, such as most elements' outer s, or in no orbital, as between the atoms. Most metals' empty p shells aren't projected on, so their neighbours' counts and shares take in part of that weight.", "The d shell of Sc is wide enough to take in part of the neighbours' states, so its weight in the filled states and at the Fermi level can be too high.", "These states are calculated without spin–orbit coupling, which would split Sn 5p."], "values": {"filled_shells": {"Sc 3d": {"electrons_per_atom": 1.9, "centre_eV": -2.32, "lower_mark_eV": -5.9, "upper_mark_eV": -0.7}, "Ru 4d": {"electrons_per_atom": 7.5, "centre_eV": -2.49, "lower_mark_eV": -4.6, "upper_mark_eV": -1.2}, "Sn 5s": {"electrons_per_atom": 1.3, "centre_eV": -8.19, "lower_mark_eV": -9.3, "upper_mark_eV": -5.0}, "Sn 5p": {"electrons_per_atom": 3.1, "centre_eV": -2.94, "lower_mark_eV": -5.1, "upper_mark_eV": -1.0}, "Si 3p": {"electrons_per_atom": 2.8, "centre_eV": -4.26, "lower_mark_eV": -5.5, "upper_mark_eV": -1.6}}, "states_at_the_fermi_level_per_eV_per_atom": 0.28, "mean_states_per_eV_per_atom_in_ranges_from_the_fermi_level": {"−1.5 to 0 eV": 0.59, "−0.3 to 0 eV": 0.21, "0 to 0.3 eV": 0.46, "0 to 1.5 eV": 0.66}, "shares_at_the_fermi_level_percent": {"Ru 4d": 46, "Sc 3d": 32, "Sn 5p": 13, "Si 3p": 2, "Sn 5s": 1, "the rest": 7}, "states_at_the_fermi_level_per_eV_per_atom_of_its_element": {"Sc 3d": 0.27, "Ru 4d": 0.39, "Sn 5s": 0.008, "Sn 5p": 0.17, "Si 3p": 0.049}}, "structure": {"cell": {"a": 7.264, "c": 3.446}, "sites": [["Sc", "3f", 0.3739, 0, 0], ["Ru", "3g", 0.7649, 0, 0.5], ["Sn", "2d", "1/3", "2/3", 0.5], ["Si", "1a", 0, 0, 0]], "relaxed_in": "r²SCAN", "starting_structure": "a guess, made by putting other elements into another crystal's structure, and relaxing or resizing it with learned potentials"}, "ground_state": {"method": "r²SCAN", "program": "our DFT code", "energy_above_hull_meV_per_atom": 0, "magnetic_order": "none"}, "notes_on_the_results": {"notes": ["Within 1.5 eV of the Fermi level the density of states, per eV and atom and averaged over about 0.1 eV, is highest (1.26) at the lower end of that range. Within 1.5 eV of the Fermi level it is lowest (0.17) at −0.20 eV."]}, "run_times": {"this_property": ["Our DFT code, r²SCAN single point with density of states (9 atoms, 360 k-points, 2,299-point k-mesh for the density of states): 25 s on 16 vCPUs (AMD EPYC)."]}}